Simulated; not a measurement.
{"formula": "Lu6Si4O17", "space_group": "P2/c", "property": "orbital make-up of the electronic states", "method": {"name": "r²SCAN, with Löwdin's projections of the states", "program": "our DFT code", "known_error": "In our tests on 61 crystals, our DFT code and VASP agreed within 0.05 eV on a centre and 1 point on a share nine times in ten, but another choice of orbitals often changes a share by 10 to 60% of itself, and typically moves a centre by 0.1 eV, or by 0.3 for an early metal's d and 0.7 for a metal's p."}, "notes": ["Our DFT code projects the states on free atoms' orbitals, made orthogonal by Löwdin's method, and our own script averages over energy, so counts and shares are approximate.", "A shell's centre is the mean energy of the middle 80% of its filled states, over all its element's atoms, and its marks are the means around their 10% and 90% points. Its count includes its share of the bonds, so a formally empty shell has one too.", "What a shell has below the lowest energy that is counted, as in the 2s bands of N, O and F, is left out, so its count can be short.", "Energies are from the valence-band top, and states are counted down to −12 eV. A shell may have gaps between its marks, so its centre is a mean and needn't be a level. Weight in a distant band can pull a mark far out, and the centre too.", "The shares of the highest filled and the lowest empty state are means over any states that are degenerate with them. Those within 0.3 eV can differ, since a flatter band nearby can outweigh that state.", "The d shell of Lu is wide enough to take in part of the neighbours' states, so its weight in the filled states can be too high.", "r²SCAN puts Lu's filled 4f levels too high, so their centre is too shallow, and their share of the highest filled states can be too high.", "These states are calculated without spin–orbit coupling, which would split Lu 4f.", "The remaining notes are on the crystal's structure and ground state.", "The gap in r²SCAN is typically 20 to 30% too narrow, by our tests."], "caution": "Some of these results are doubtful; see the notes after them.", "structure": {"cell": {"a": 10.612, "b": 6.734, "c": 10.361, "beta": 112.04}, "sites": [["Lu", "4g", 0.0745, 0.1557, 0.4277], ["Lu", "4g", 0.3264, 0.4013, 0.6989], ["Lu", "4g", 0.4531, 0.2526, 0.0339], ["Si", "4g", 0.1139, 0.3664, 0.8952], ["Si", "4g", 0.2773, 0.0793, 0.2356], ["O", "2e", 0, 0.5466, 0.25], ["O", "4g", 0.0565, 0.1696, 0.9455], ["O", "4g", 0.1335, 0.1427, 0.2477], ["O", "4g", 0.1432, 0.4524, 0.5066], ["O", "4g", 0.2531, 0.3296, 0.8692], ["O", "4g", 0.2565, 0.0983, 0.6227], ["O", "4g", 0.3478, 0.2709, 0.1909], ["O", "4g", 0.3902, 0.0186, 0.3875], ["O", "4g", 0.4813, 0.4162, 0.61]], "relaxed_in": "r²SCAN", "starting_structure": "a guess, made by putting other elements into another crystal's structure, and relaxing or resizing it with learned potentials"}, "values": {"filled_shells": {"Lu 5d": {"electrons_per_atom": 1.1, "centre_eV": -2.95, "lower_mark_eV": -5.1, "upper_mark_eV": -1.1}, "Lu 4f": {"electrons_per_atom": 14.0, "centre_eV": -1.7, "lower_mark_eV": -2.2, "upper_mark_eV": -1.2}, "Si 3p": {"electrons_per_atom": 0.9, "centre_eV": -4.31, "lower_mark_eV": -5.4, "upper_mark_eV": -2.3}, "O 2p": {"electrons_per_atom": 5.1, "centre_eV": -2.55, "lower_mark_eV": -5.1, "upper_mark_eV": -0.7}}, "shares_within_0.3_eV_of_the_valence_band_top_percent": {"O 2p": 75, "Lu 4f": 18, "Lu 5d": 4, "the rest": 2}, "shares_within_0.3_eV_of_the_conduction_band_bottom_percent": {"Lu 5d": 17, "O 2p": 4, "Si 3p": 1, "the rest": 78}, "shares_of_the_highest_filled_state_percent": {"O 2p": 76, "Lu 4f": 17, "Lu 5d": 5, "the rest": 2}, "shares_of_the_lowest_empty_state_percent": {"Lu 5d": 14, "O 2p": 2, "the rest": 84}}, "ground_state": {"method": "r²SCAN", "program": "our DFT code", "energy_above_hull_meV_per_atom": 2, "magnetic_order": "none"}, "notes_on_the_results": {"notes": ["The rest of the states lies in shells that aren't named, such as most elements' outer s, or in no orbital, as between the atoms. At the conduction-band bottom it is so large that the named shells are a poor description. Most metals' empty p shells aren't projected on, so their neighbours' counts and shares take in part of that weight."]}, "run_times": {"this_property": ["Our DFT code, r²SCAN single point with density of states (54 atoms, 36 k-points, 324-point k-mesh for the density of states): 5.7 min on 16 vCPUs (AMD EPYC)."]}}